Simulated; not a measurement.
{"series": "Adsorption of compounds of Al on Si(111), with one CH₃ on each top Si atom, beyond DFT", "what_changes": "the ligands", "about": "These values are gathered from the members' own records, and the series may have further members that aren't given here. A pair of members is compared in the methods that have both. The methods disagree on it if two put it in opposite orders, each by more than any stated margin, and it's otherwise too close to tell if one is within that margin. Signs are counted likewise. A percentage is null where the mean size is within the margin. Agreement between methods doesn't show that they're right.", "quantities": [{"quantity": "adsorption energy, in eV", "methods_and_checks": ["Plane-wave PAW DFT, with one adsorbate in a periodic slab's cell. A learned potential proposed the poses, r²SCAN+rVV10 relaxed the best, and the other functionals took its lowest structure, which they relaxed again on metals and left as it was elsewhere, so another form may be lower in them. Each value is for the lowest structure found in which the adsorbate stays whole, counted from the clean slab and the free adsorbate, and is negative for binding. A member that reacted in every start, or in effect in its lowest structure, is missing. Reactions weren't searched for and no barrier was calculated, so a member with no remark on a lower product may be only metastable too. Members can also differ in their cell, as each one's coverage shows, and unlike surfaces in their slab's thickness and in how fully they're ended. The methods beyond DFT are single points on r²SCAN+rVV10's structures. The RPA takes the whole slab and PBEsol's orbitals, and rSE adds renormalised single excitations. A CCSD(T)-corrected value is RPA+rSE's on the slab, or failing that r²SCAN+rVV10's, plus CCSD(T)'s difference from it on a capped cluster."], "members": [{"member": "AlCl3", "note": "0.9 per nm²; Al partly bonded to the surface's C at 2.44 Å; counted from the monomer, though its vapour can be largely dimers; in r²SCAN+rVV10 its class is unchecked against measurements; in CCSD(T) its class is unchecked against measurements", "CCSD(T)-corrected": -0.51, "RPA+rSE": -0.52, "RPA": -0.39, "r²SCAN+rVV10": -0.6, "rev-vdW-DF2": -0.49, "RPBE-D3": -0.5, "HSE06-D3": -0.68, "ωB97M-V": -0.62}, {"member": "AlMe2Cl", "note": "0.9 per nm²; no bond to the surface; counted from the monomer, though its vapour can be largely dimers; in r²SCAN+rVV10 its class is unchecked against measurements; in CCSD(T) its class is unchecked against measurements", "CCSD(T)-corrected": -0.42, "RPA+rSE": -0.43, "RPA": -0.32, "r²SCAN+rVV10": -0.48, "rev-vdW-DF2": -0.41, "RPBE-D3": -0.42, "HSE06-D3": -0.52, "ωB97M-V": -0.52}, {"member": "AlMe3", "note": "0.9 per nm²; no bond to the surface; counted from the monomer, though its vapour can be largely dimers; in r²SCAN+rVV10 its class is unchecked against measurements; in CCSD(T) its class is unchecked against measurements", "CCSD(T)-corrected": -0.4, "RPA+rSE": -0.41, "RPA": -0.31, "r²SCAN+rVV10": -0.46, "rev-vdW-DF2": -0.4, "RPBE-D3": -0.41, "HSE06-D3": -0.49, "ωB97M-V": -0.51}], "agreement": {"margin": 0.05, "all methods": {"on_each_member's_sign": {"agree": 3, "disagree": 0}, "on_each_pair's_order": {"agree": 2, "disagree": 0, "too_close_to_tell": 1}}, "RPA+rSE against CCSD(T)-corrected": {"on_each_member's_sign": {"agree": 3, "disagree": 0}, "on_each_pair's_order": {"agree": 2, "disagree": 0, "too_close_to_tell": 1}, "mean_difference": -0.01, "mean_absolute_difference_as_percent_of_the_mean_size": 2.3, "mean_absolute_difference_in_changes_between_members_as_percent_of_their_mean_size": 0.0}, "RPA against CCSD(T)-corrected": {"on_each_member's_sign": {"agree": 3, "disagree": 0}, "on_each_pair's_order": {"agree": 2, "disagree": 0, "too_close_to_tell": 1}, "mean_difference": 0.103, "mean_absolute_difference_as_percent_of_the_mean_size": 23.3, "mean_absolute_difference_in_changes_between_members_as_percent_of_their_mean_size": 27.3}, "r²SCAN+rVV10 against CCSD(T)-corrected": {"on_each_member's_sign": {"agree": 3, "disagree": 0}, "on_each_pair's_order": {"agree": 2, "disagree": 0, "too_close_to_tell": 1}, "mean_difference": -0.07, "mean_absolute_difference_as_percent_of_the_mean_size": 15.8, "mean_absolute_difference_in_changes_between_members_as_percent_of_their_mean_size": 27.3}, "rev-vdW-DF2 against CCSD(T)-corrected": {"on_each_member's_sign": {"agree": 3, "disagree": 0}, "on_each_pair's_order": {"agree": 2, "disagree": 0, "too_close_to_tell": 1}, "mean_difference": 0.01, "mean_absolute_difference_as_percent_of_the_mean_size": 2.3, "mean_absolute_difference_in_changes_between_members_as_percent_of_their_mean_size": 18.2}, "RPBE-D3 against CCSD(T)-corrected": {"on_each_member's_sign": {"agree": 3, "disagree": 0}, "on_each_pair's_order": {"agree": 2, "disagree": 0, "too_close_to_tell": 1}, "mean_difference": 0.0, "mean_absolute_difference_as_percent_of_the_mean_size": 1.5, "mean_absolute_difference_in_changes_between_members_as_percent_of_their_mean_size": 18.2}, "HSE06-D3 against CCSD(T)-corrected": {"on_each_member's_sign": {"agree": 3, "disagree": 0}, "on_each_pair's_order": {"agree": 2, "disagree": 0, "too_close_to_tell": 1}, "mean_difference": -0.12, "mean_absolute_difference_as_percent_of_the_mean_size": 27.1, "mean_absolute_difference_in_changes_between_members_as_percent_of_their_mean_size": 72.7}, "ωB97M-V against CCSD(T)-corrected": {"on_each_member's_sign": {"agree": 3, "disagree": 0}, "on_each_pair's_order": {"agree": 2, "disagree": 0, "too_close_to_tell": 1}, "mean_difference": -0.107, "mean_absolute_difference_as_percent_of_the_mean_size": 24.1, "mean_absolute_difference_in_changes_between_members_as_percent_of_their_mean_size": 9.1}}}]}